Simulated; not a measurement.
{"material": "Pnma ZrGe(010) on Cm AlGa₃N₄(010) [wurtzite (11-20)]", "family": "metals on semiconductors and insulators", "design": {"substrate": "AlGa3N4", "film": "ZrGe", "fit": 1}, "method": "One abrupt interface between two stoichiometric slabs in vacuum, at 0 K, with the film strained to the substrate. Indices are on the axes of each space group's standard setting. Each crystal was relaxed beforehand in r²SCAN+rVV10 in VASP. The learned potential PET-MAD ranked its faces and endings, and with D3 chose the arrangement, and but for magnetic metals and some other magnets set the film's thinning and inner displacements and each slab's far face, which DFT holds as they are. r²SCAN+rVV10 in our DFT code (PAW, 480 eV, dipole correction) relaxed up to 6 Å on each side of the interface, and the same atoms of each slab alone, for up to three pairs of endings. The values are those of the pair with the highest work of separation less the cost of its two cuts, which is the potential's less what the bare slabs gain in DFT. Band edges are those of the unstrained bulk crystals in HSE06, plus any spin–orbit shift from r²SCAN in VASP, lined up by the atoms' potentials in each slab's middle, and followed to the interface along any field there.", "check_against_measurements": {"summary": "The barriers were compared with published measurements on 249 pairs, whatever face was measured and with a pair's two barriers related by its measured gap, and were 0.45 eV off for electrons and 0.53 for holes (root mean square), with the largest misses on wide gaps. Their differences between two substrates under one metal beat predicting none, though for electrons only narrowly without the gaps of over 5 eV, but those between two metals on one substrate didn't: they were 0.44 eV off against 0.38, though 70% of those measured at 0.2 eV or more had the right sign. The works were compared with those of 62 pairs, mostly from liquid drops on ceramics or glass and then raised by 28% (the median by which the solid metals' calculated surface energies exceed their liquids' measured surface tensions), and were 0.76 J/m² too high on average, most of all on nitrides, SiC and diamond, and their differences were worse than predicting none (1.04 against 0.54 J/m²). The dipole is unchecked. Where two metals' barriers were calculated to differ by 0.65 eV or more, the measured difference was typically a third of that, so a ranking of metals is the calculation's, and may not hold in real contacts. The 25 electron barriers that were calculated at 0.6 eV or less, with 1.5 eV or more for holes, were 0.5 eV too low on average. About a fifth of the library was added after this comparison: most of its magnets, ordered alloys and semimetals, every crystal of over 24 atoms, and those with Pr, Nd or a noble gas. Eleven electron barriers with those metals, seven of them Cr's, were then 0.77 eV off, or 0.43 without Cr on BN, which was 2.2 eV too low. Three more were stopped unfinished.", "properties": {"electron barrier": {"bar": "missed, with an error in a change of substrate of 0.63 eV, against a bar of 0.40 and 1.31 for predicting no change", "least_change_taken_as_resolved": "0.65 eV"}, "hole barrier": {"bar": "missed, with an error in a change of substrate of 0.80 eV, against a bar of 0.40 and 1.71 for predicting no change", "least_change_taken_as_resolved": "0.8 eV"}}, "failed": {"a barrier's change between two metals on one substrate": "an error of 0.44 eV, against a bar of 0.40 and 0.38 for predicting no change", "work of separation": "an error in a change of 1.04 J/m², against a bar of 0.45 and 0.54 for predicting no change"}}, "known_limit": "Against measurements of liquid metals on crystals with a gap, this method's works of separation did worse than predicting no change. They are those of ideal, clean faces, and can be many times the measured ones, above all on diamond, SiC and nitrides. Our DFT code often warns that a k-mesh, which is shifted off Γ, lacks the crystal's symmetry. For 107 bulk crystals with that warning, the HSE06 gaps were within 0.1 eV of VASP's. Its effect on the slabs is untested.", "warnings": ["AlGa₃N₄ is a small ordered cell, which stands for a crystal whose mixed atoms are usually disordered. Its gap and band edges may differ from a random one's by a few tenths of an eV.", "Nothing tests how far the two crystals would react in time, or whether this interface could be grown. Other faces, endings or oxygen contents can give very different values."], "substrate": {"formula": "AlGa3N4", "space_group": "Cm", "lattice_lengths_A": [11.642, 3.161, 5.475], "face": "(010)", "cells_in_the_ending": 1, "outer_planes_before_relaxing": "AlGa₃N₄, AlGa₃N₄ at 1.6 Å", "on_the_relaxed_bare_face": "each element's outermost atom lies at a depth of 0.0 Å for N, 0.2 Å for Ga and 0.3 Å for Al", "hse06_gap_eV": 3.73, "r2scan_rvv10_gap_without_spin_orbit_coupling_eV": 2.87, "spin_orbit_coupling_included": true, "bare_ionisation_energy_eV": 6.68, "bare_electron_affinity_eV": 2.95}, "film": {"formula": "ZrGe", "space_group": "Pnma", "lattice_lengths_A": [7.081, 3.903, 5.399], "face": "(010)", "cells_in_the_ending": 1, "outer_planes_before_relaxing": "Zr₂Ge₂, Zr₂Ge₂ at 2.0 Å", "on_the_relaxed_bare_face": "each element's outermost atom lies at a depth of 0.0 Å for Ge and 0.3 Å for Zr", "note": "The lattice lengths are the unstrained crystal's, and the bare levels the strained film's.", "bare_work_function_eV": 3.54}, "fit": "3 cells of ZrGe(010) on 2 of AlGa₃N₄(010), with [001] along [001], in 112.5 Å² and 264 atoms; the film is strained by +1.4% and −3.3% in the plane and +1.9% along its normal", "values": {"electron_barrier_eV": 1.12, "hole_barrier_eV": 2.61, "work_of_separation_J_per_m2": 1.88, "shortest_distance_across_A": 1.97, "interface_dipole_eV": -0.53}, "standard_errors": {}, "definitions": {"electron_barrier_eV": "The substrate's conduction edge less the Fermi level.", "hole_barrier_eV": "The Fermi level less the substrate's valence edge.", "work_of_separation_J_per_m2": "The energy to part the interface into two relaxed slabs, with the film still strained.", "shortest_distance_across_A": "The shortest distance between an atom of the substrate and one of the film.", "interface_dipole_eV": "How far joining raises the film's levels against the substrate's, from where a common vacuum level puts them."}, "search": ["the learned potential PET-MAD, with D3's dispersion, relaxed 48 placings of 2 pairs of endings, and has a work of separation of 2.12 J/m² for this one", "AlGa₃N₄ ends, before relaxing and in one cell of its face, in AlGa₃N₄, AlGa₃N₄ at 1.6 Å", "ZrGe ends, before relaxing and in one cell of its face, in Zr₂Ge₂, Zr₂Ge₂ at 2.0 Å", "AlGa₃N₄'s indices are on its ordered cell's axes, and its (010) is the (11-20) face of its parent wurtzite"], "other_endings": ["in the same DFT with ZrGe ending in ZrGe, Zr₂Ge₂ at 2.0 Å (the cut goes through a plane of Zr₂Ge₂, and leaves it partly filled, with ZrGe), which ranks 0.75 J/m² behind: electron barrier 1.28 eV, hole barrier 2.45 eV, dipole −0.50 eV and work of separation 1.27 J/m², with a bare work function of 3.73 eV for ZrGe and Ge–N nearest across (its joined cell's furthest atom, of Zr, moved 0.54 Å)"], "bonding": "shortest distance across 1.97 Å (Ge–N, the film's atom first); contacts within 1.17 times their covalent radii and 0.7 Å of both atoms' shortest: Ge–N 1.8 per nm² at 1.97–2.03 Å, Zr–N 5.3 per nm² at 2.15–2.37 Å, Ge–Al 1.8 per nm² at 2.45–2.49 Å, Ge–Ga 1.8 per nm² at 2.54–2.77 Å, Zr–Ga 5.3 per nm² at 2.66–2.94 Å, Zr–Al 0.9 per nm² at 2.96 Å", "structure": {"cell_A": [[5.475, 0.0, 0.0], [0.002, 20.548, 0.0], [0.0, 0.0, 43.2]], "symbols": "Ga Ga Ga Al N N N N Ga Ga Ga Al N N N N Ga Ga Ga Al N N N N Ga Ga Ga Al N N N N Ga Ga Ga Al N N N N Ga Ga Ga Al N N N N Ga Ga Ga Al N N N N Ga Ga Ga Al N N N N Ga Ga Ga Al N N N N Ga Ga Ga Al N N N N Ga Ga Ga Al N N N N Ga Ga Ga Al N N N N Ga Ga Ga Al N N N N Ga Ga Ga Al N N N N Ga Ga Ga Al N N N N Ga Ga Ga Al N N N N Ga Ga Ga Al N N N N Ga Ga Ga Al N N N N Ga Ga Ga Al N N N N Ga Ga Ga Al N N N N Ga Ga Ga Al N N N N Ga Ga Ga Al N N N N Ga Ga Ga Al N N N N Ga Ga Ga Al N N N N Zr Zr Ge Ge Zr Zr Ge Ge Zr Zr Ge Ge Zr Zr Ge Ge Zr Zr Ge Ge Zr Zr Ge Ge Zr Zr Ge Ge Zr Zr Ge Ge Zr Zr Ge Ge Zr Zr Ge Ge Zr Zr Ge Ge Zr Zr Ge Ge Zr Zr Ge Ge Zr Zr Ge Ge Zr Zr Ge Ge Zr Zr Ge Ge Zr Zr Ge Ge Zr Zr Ge Ge", "substrate_atoms": 192, "positions_from_the_learned_potential_A": [[2.54, 5.03, 7.13], [1.08, 2.45, 7.14], [2.56, 20.45, 7.13], [1.09, 7.61, 7.16], [2.76, 3.22, 6.99], [0.88, 0.65, 6.88], [2.71, 8.36, 6.94], [0.9, 5.85, 6.92], [5.45, 10.28, 8.45], [3.67, 7.72, 8.46], [5.46, 5.15, 8.45], [3.66, 2.59, 8.48], [0.04, 8.32, 8.51], [3.65, 5.78, 8.49], [5.44, 3.2, 8.5], [3.65, 0.69, 8.49], [2.73, 5.14, 10.1], [0.92, 2.58, 10.11], [2.74, 0.01, 10.11], [0.92, 7.72, 10.11], [2.78, 3.17, 10.09], [0.9, 0.63, 10.07], [2.71, 8.34, 10.08], [0.91, 5.81, 10.07], [5.48, 10.27, 11.66], [3.65, 7.72, 11.66], [0.01, 5.16, 11.66], [3.65, 2.59, 11.66], [0.04, 8.31, 11.66], [3.65, 5.77, 11.66], [5.44, 3.21, 11.66], [3.66, 0.69, 11.66], [2.74, 5.14, 13.24], [0.91, 2.58, 13.24], [2.75, 0.02, 13.24], [0.92, 7.72, 13.24], [2.78, 3.17, 13.24], [0.91, 0.64, 13.24], [2.7, 8.34, 13.24], [0.92, 5.83, 13.24], [5.48, 10.27, 14.82], [3.65, 7.72, 14.82], [0.01, 5.16, 14.82], [3.65, 2.59, 14.82], [0.04, 8.31, 14.82], [3.65, 5.77, 14.82], [5.44, 3.21, 14.82], [3.66, 0.69, 14.82], [2.74, 5.14, 16.4], [0.91, 2.58, 16.4], [2.75, 0.02, 16.4], [0.92, 7.72, 16.4], [2.78, 3.17, 16.4], [0.91, 0.64, 16.4], [2.7, 8.34, 16.4], [0.92, 5.83, 16.4], [5.48, 10.27, 17.99], [3.65, 7.72, 17.99], [0.01, 5.16, 17.99], [3.65, 2.59, 17.99], [0.04, 8.31, 17.99], [3.65, 5.77, 17.99], [5.44, 3.21, 17.99], [3.66, 0.69, 17.99], [2.79, 5.15, 19.58], [0.95, 2.59, 19.54], [2.74, 0.02, 19.54], [0.95, 7.72, 19.56], [2.81, 3.19, 19.58], [0.92, 0.65, 19.54], [2.74, 8.34, 19.61], [0.98, 5.83, 19.56], [5.47, 10.26, 21.11], [3.73, 7.72, 21.17], [0.13, 5.16, 21.13], [3.74, 2.59, 21.11], [0.12, 8.3, 21.17], [3.77, 5.78, 21.17], [0.06, 3.21, 21.15], [3.67, 0.69, 21.11], [2.97, 5.17, 22.8], [1.08, 2.57, 22.66], [2.74, 20.52, 22.64], [1.01, 7.72, 22.75], [2.93, 3.21, 22.72], [0.95, 0.65, 22.62], [2.81, 8.3, 22.82], [1.13, 5.82, 22.72], [0.06, 10.41, 24.25], [3.81, 7.74, 24.41], [0.37, 5.02, 24.24], [3.84, 2.53, 24.19], [0.15, 8.44, 24.26], [3.99, 5.76, 24.42], [0.21, 3.06, 24.32], [3.64, 0.66, 24.18], [2.54, 15.3, 7.13], [1.08, 12.72, 7.14], [2.56, 10.17, 7.13], [1.09, 17.89, 7.16], [2.76, 13.49, 6.99], [0.88, 10.92, 6.88], [2.71, 18.64, 6.94], [0.9, 16.13, 6.92], [5.45, 0.0, 8.45], [3.67, 17.99, 8.46], [5.46, 15.43, 8.45], [3.67, 12.86, 8.48], [0.04, 18.6, 8.51], [3.65, 16.06, 8.49], [5.44, 13.48, 8.5], [3.65, 10.96, 8.49], [2.73, 15.41, 10.1], [0.92, 12.86, 10.11], [2.74, 10.29, 10.11], [0.92, 17.99, 10.11], [2.78, 13.45, 10.09], [0.9, 10.91, 10.07], [2.71, 18.61, 10.08], [0.91, 16.09, 10.07], [5.48, 20.55, 11.66], [3.65, 17.99, 11.66], [0.01, 15.43, 11.66], [3.65, 12.86, 11.66], [0.04, 18.59, 11.66], [3.65, 16.05, 11.66], [5.44, 13.48, 11.66], [3.66, 10.96, 11.66], [2.74, 15.41, 13.24], [0.92, 12.86, 13.24], [2.75, 10.29, 13.24], [0.92, 18.0, 13.24], [2.78, 13.45, 13.24], [0.91, 10.91, 13.24], [2.7, 18.62, 13.24], [0.92, 16.1, 13.24], [5.48, 20.55, 14.82], [3.65, 17.99, 14.82], [0.01, 15.43, 14.82], [3.65, 12.86, 14.82], [0.04, 18.59, 14.82], [3.65, 16.05, 14.82], [5.44, 13.48, 14.82], [3.66, 10.96, 14.82], [2.74, 15.41, 16.4], [0.92, 12.86, 16.4], [2.75, 10.29, 16.4], [0.92, 18.0, 16.4], [2.78, 13.45, 16.4], [0.91, 10.91, 16.4], [2.7, 18.62, 16.4], [0.92, 16.1, 16.4], [5.48, 20.55, 17.99], [3.65, 17.99, 17.99], [0.01, 15.43, 17.99], [3.65, 12.86, 17.99], [0.04, 18.59, 17.99], [3.65, 16.05, 17.99], [5.44, 13.48, 17.99], [3.66, 10.96, 17.99], [2.69, 15.41, 19.54], [0.88, 12.85, 19.55], [2.75, 10.29, 19.55], [0.89, 17.99, 19.56], [2.74, 13.46, 19.54], [0.92, 10.91, 19.56], [2.67, 18.61, 19.57], [0.87, 16.1, 19.59], [5.46, 20.53, 21.08], [3.58, 17.99, 21.15], [5.36, 15.43, 21.12], [3.58, 12.86, 21.1], [5.45, 18.58, 21.13], [3.53, 16.05, 21.17], [5.35, 13.49, 21.12], [3.66, 10.96, 21.15], [2.52, 15.44, 22.71], [0.79, 12.87, 22.7], [2.73, 10.24, 22.69], [0.78, 18.0, 22.74], [2.62, 13.49, 22.64], [0.93, 10.95, 22.66], [2.59, 18.59, 22.74], [0.69, 16.1, 22.78], [0.03, 0.1, 24.18], [3.48, 18.06, 24.37], [5.15, 15.37, 24.27], [3.46, 12.82, 24.12], [5.35, 18.68, 24.24], [3.28, 16.07, 24.38], [5.23, 13.42, 24.28], [3.63, 10.95, 24.26], [3.9, 7.81, 36.04], [2.32, 11.24, 36.04], [1.19, 6.95, 36.32], [5.04, 10.38, 36.32], [5.19, 12.31, 34.26], [1.04, 8.89, 34.26], [2.55, 13.19, 34.21], [3.68, 9.77, 34.21], [3.77, 7.86, 32.26], [2.46, 11.28, 32.26], [0.92, 6.98, 32.27], [5.32, 10.4, 32.28], [5.22, 12.29, 30.29], [0.94, 8.88, 30.28], [2.61, 13.16, 30.32], [3.61, 9.71, 30.26], [3.45, 7.93, 28.08], [2.39, 11.28, 28.37], [0.61, 6.97, 28.35], [5.18, 10.45, 28.27], [5.34, 12.43, 26.3], [0.67, 8.81, 26.3], [2.64, 13.2, 26.45], [3.23, 10.06, 26.0], [3.9, 0.96, 36.04], [2.32, 4.39, 36.04], [1.19, 0.1, 36.32], [5.04, 3.53, 36.32], [5.19, 5.46, 34.26], [1.04, 2.04, 34.26], [2.55, 6.34, 34.21], [3.68, 2.92, 34.21], [3.77, 1.01, 32.26], [2.46, 4.43, 32.26], [0.91, 0.13, 32.27], [5.31, 3.55, 32.28], [5.07, 5.45, 30.35], [0.99, 2.0, 30.31], [2.49, 6.42, 30.29], [3.59, 2.89, 30.31], [3.84, 0.93, 28.37], [2.23, 4.46, 28.45], [1.09, 0.14, 28.31], [5.15, 3.53, 28.37], [4.52, 5.51, 26.52], [0.8, 2.12, 26.27], [1.8, 6.21, 26.3], [3.38, 2.92, 26.55], [3.9, 14.66, 36.04], [2.32, 18.09, 36.04], [1.19, 13.8, 36.32], [5.04, 17.23, 36.32], [5.19, 19.16, 34.26], [1.04, 15.74, 34.26], [2.55, 20.04, 34.21], [3.68, 16.62, 34.21], [3.77, 14.71, 32.26], [2.46, 18.13, 32.26], [0.92, 13.83, 32.27], [5.32, 17.25, 32.28], [5.29, 19.15, 30.3], [1.17, 15.74, 30.39], [2.62, 19.96, 30.28], [3.76, 16.69, 30.28], [3.92, 14.7, 28.46], [2.95, 18.22, 27.98], [1.07, 13.94, 28.31], [0.36, 17.27, 28.4], [0.15, 19.07, 26.34], [1.92, 15.87, 26.16], [2.83, 20.46, 25.89], [4.62, 16.44, 26.5]], "relaxed_positions_A": [[2.54, 5.03, 7.13], [1.08, 2.45, 7.14], [2.56, 20.45, 7.13], [1.09, 7.61, 7.16], [2.76, 3.22, 6.99], [0.88, 0.65, 6.88], [2.71, 8.36, 6.94], [0.9, 5.85, 6.92], [5.45, 10.28, 8.45], [3.67, 7.72, 8.46], [5.46, 5.15, 8.45], [3.66, 2.59, 8.48], [0.04, 8.32, 8.51], [3.65, 5.78, 8.49], [5.44, 3.2, 8.5], [3.65, 0.69, 8.49], [2.73, 5.14, 10.1], [0.92, 2.58, 10.11], [2.74, 0.01, 10.11], [0.92, 7.72, 10.11], [2.78, 3.17, 10.09], [0.9, 0.63, 10.07], [2.71, 8.34, 10.08], [0.91, 5.81, 10.07], [5.48, 10.27, 11.66], [3.65, 7.72, 11.66], [0.01, 5.16, 11.66], [3.65, 2.59, 11.66], [0.04, 8.31, 11.66], [3.65, 5.77, 11.66], [5.44, 3.21, 11.66], [3.66, 0.69, 11.66], [2.74, 5.14, 13.24], [0.91, 2.58, 13.24], [2.75, 0.02, 13.24], [0.92, 7.72, 13.24], [2.78, 3.17, 13.24], [0.91, 0.64, 13.24], [2.7, 8.34, 13.24], [0.92, 5.83, 13.24], [5.48, 10.27, 14.82], [3.65, 7.72, 14.82], [0.01, 5.16, 14.82], [3.65, 2.59, 14.82], [0.04, 8.31, 14.82], [3.65, 5.77, 14.82], [5.44, 3.21, 14.82], [3.66, 0.69, 14.82], [2.74, 5.14, 16.4], [0.91, 2.58, 16.4], [2.75, 0.02, 16.4], [0.92, 7.72, 16.4], [2.78, 3.17, 16.4], [0.91, 0.64, 16.4], [2.7, 8.34, 16.4], [0.92, 5.83, 16.4], [5.48, 10.27, 17.99], [3.65, 7.72, 17.99], [0.01, 5.16, 17.99], [3.65, 2.59, 17.99], [0.04, 8.31, 17.99], [3.65, 5.77, 17.99], [5.44, 3.21, 17.99], [3.66, 0.69, 17.99], [2.79, 5.15, 19.59], [0.95, 2.58, 19.54], [2.74, 0.01, 19.55], [0.95, 7.73, 19.57], [2.81, 3.19, 19.57], [0.92, 0.64, 19.54], [2.74, 8.34, 19.6], [0.97, 5.83, 19.55], [5.47, 10.26, 21.13], [3.72, 7.72, 21.19], [0.12, 5.16, 21.14], [3.74, 2.59, 21.12], [0.1, 8.31, 21.17], [3.76, 5.78, 21.16], [0.05, 3.22, 21.14], [3.66, 0.69, 21.11], [2.96, 5.18, 22.81], [1.08, 2.57, 22.67], [2.74, 20.53, 22.66], [0.99, 7.73, 22.77], [2.92, 3.22, 22.71], [0.94, 0.65, 22.62], [2.79, 8.32, 22.81], [1.12, 5.82, 22.7], [0.08, 10.42, 24.28], [3.77, 7.76, 24.47], [0.36, 5.04, 24.24], [3.84, 2.55, 24.19], [0.11, 8.43, 24.26], [3.97, 5.76, 24.4], [0.21, 3.07, 24.31], [3.63, 0.68, 24.18], [2.54, 15.3, 7.13], [1.08, 12.72, 7.14], [2.56, 10.17, 7.13], [1.09, 17.89, 7.16], [2.76, 13.49, 6.99], [0.88, 10.92, 6.88], [2.71, 18.64, 6.94], [0.9, 16.13, 6.92], [5.45, 0.0, 8.45], [3.67, 17.99, 8.46], [5.46, 15.43, 8.45], [3.67, 12.86, 8.48], [0.04, 18.6, 8.51], [3.65, 16.06, 8.49], [5.44, 13.48, 8.5], [3.65, 10.96, 8.49], [2.73, 15.41, 10.1], [0.92, 12.86, 10.11], [2.74, 10.29, 10.11], [0.92, 17.99, 10.11], [2.78, 13.45, 10.09], [0.9, 10.91, 10.07], [2.71, 18.61, 10.08], [0.91, 16.09, 10.07], [5.48, 20.55, 11.66], [3.65, 17.99, 11.66], [0.01, 15.43, 11.66], [3.65, 12.86, 11.66], [0.04, 18.59, 11.66], [3.65, 16.05, 11.66], [5.44, 13.48, 11.66], [3.66, 10.96, 11.66], [2.74, 15.41, 13.24], [0.92, 12.86, 13.24], [2.75, 10.29, 13.24], [0.92, 18.0, 13.24], [2.78, 13.45, 13.24], [0.91, 10.91, 13.24], [2.7, 18.62, 13.24], [0.92, 16.1, 13.24], [5.48, 20.55, 14.82], [3.65, 17.99, 14.82], [0.01, 15.43, 14.82], [3.65, 12.86, 14.82], [0.04, 18.59, 14.82], [3.65, 16.05, 14.82], [5.44, 13.48, 14.82], [3.66, 10.96, 14.82], [2.74, 15.41, 16.4], [0.92, 12.86, 16.4], [2.75, 10.29, 16.4], [0.92, 18.0, 16.4], [2.78, 13.45, 16.4], [0.91, 10.91, 16.4], [2.7, 18.62, 16.4], [0.92, 16.1, 16.4], [5.48, 20.55, 17.99], [3.65, 17.99, 17.99], [0.01, 15.43, 17.99], [3.65, 12.86, 17.99], [0.04, 18.59, 17.99], [3.65, 16.05, 17.99], [5.44, 13.48, 17.99], [3.66, 10.96, 17.99], [2.69, 15.41, 19.56], [0.89, 12.85, 19.57], [2.75, 10.29, 19.56], [0.89, 17.99, 19.57], [2.74, 13.45, 19.54], [0.91, 10.91, 19.56], [2.68, 18.61, 19.56], [0.87, 16.09, 19.58], [5.46, 20.53, 21.1], [3.59, 17.98, 21.17], [5.37, 15.43, 21.14], [3.6, 12.87, 21.11], [5.45, 18.58, 21.13], [3.53, 16.05, 21.18], [5.37, 13.49, 21.12], [3.65, 10.96, 21.15], [2.54, 15.45, 22.74], [0.82, 12.88, 22.72], [2.73, 10.26, 22.71], [0.79, 18.01, 22.76], [2.66, 13.5, 22.65], [0.93, 10.95, 22.66], [2.6, 18.59, 22.74], [0.7, 16.1, 22.76], [0.04, 0.13, 24.23], [3.48, 18.05, 24.4], [5.2, 15.4, 24.33], [3.53, 12.85, 24.15], [5.36, 18.69, 24.25], [3.25, 16.07, 24.42], [5.29, 13.43, 24.29], [3.63, 10.97, 24.26], [3.96, 7.79, 36.1], [2.37, 11.22, 36.1], [1.25, 6.94, 36.38], [5.09, 10.36, 36.38], [5.25, 12.29, 34.32], [1.09, 8.87, 34.32], [2.6, 13.17, 34.27], [3.73, 9.75, 34.27], [3.82, 7.84, 32.32], [2.51, 11.26, 32.32], [0.97, 6.96, 32.33], [5.37, 10.39, 32.34], [5.29, 12.27, 30.34], [1.02, 8.88, 30.34], [2.67, 13.15, 30.37], [3.69, 9.71, 30.31], [3.51, 7.9, 28.15], [2.5, 11.28, 28.41], [0.67, 6.95, 28.39], [5.28, 10.39, 28.31], [5.46, 12.39, 26.35], [0.69, 8.77, 26.3], [2.78, 13.22, 26.5], [2.96, 10.19, 25.93], [3.96, 0.94, 36.1], [2.37, 4.37, 36.1], [1.25, 0.09, 36.38], [5.09, 3.51, 36.38], [5.25, 5.44, 34.32], [1.09, 2.02, 34.32], [2.6, 6.32, 34.27], [3.73, 2.9, 34.27], [3.82, 0.99, 32.32], [2.51, 4.41, 32.32], [0.97, 0.11, 32.33], [5.37, 3.54, 32.34], [5.12, 5.44, 30.41], [1.03, 2.0, 30.35], [2.53, 6.39, 30.35], [3.65, 2.87, 30.36], [3.86, 0.94, 28.4], [2.26, 4.42, 28.52], [1.09, 0.12, 28.34], [5.17, 3.55, 28.39], [4.54, 5.52, 26.52], [0.78, 2.1, 26.27], [1.81, 6.12, 26.34], [3.36, 2.92, 26.56], [3.96, 14.64, 36.1], [2.37, 18.07, 36.1], [1.25, 13.78, 36.38], [5.09, 17.21, 36.38], [5.25, 19.14, 34.32], [1.09, 15.72, 34.32], [2.61, 20.02, 34.27], [3.73, 16.6, 34.27], [3.82, 14.69, 32.32], [2.51, 18.11, 32.32], [0.97, 13.81, 32.33], [5.37, 17.23, 32.34], [5.32, 19.15, 30.36], [1.22, 15.72, 30.42], [2.64, 19.97, 30.34], [3.82, 16.66, 30.35], [4.02, 14.69, 28.52], [2.92, 18.16, 28.15], [1.14, 13.88, 28.38], [0.33, 17.26, 28.44], [0.15, 19.06, 26.36], [1.83, 15.83, 26.3], [2.91, 20.44, 25.91], [4.54, 16.46, 26.54]], "largest_force_eV_per_A": 0.071}, "run_times": ["structure search with the learned potential PET-MAD and D3 (264 atoms): 790 s on 16 vCPUs (AMD EPYC).", "r²SCAN+rVV10 potentials and edges of a bulk crystal in our DFT code (8 atoms): 8 s on 16 vCPUs (Intel Xeon).", "HSE06 band edges of a bulk crystal in our DFT code (8 atoms): 14 s on 16 vCPUs (Intel Xeon).", "r²SCAN+rVV10 relaxation of a slab in our DFT code, 2 runs (264 atoms): 1,149 to 2,329 s each on 60 vCPUs (Intel Xeon).", "r²SCAN+rVV10 single point of a slab in our DFT code, 2 runs (264 atoms): 335 to 643 s each on 60 vCPUs (AMD EPYC, Intel Xeon).", "r²SCAN+rVV10 relaxation of a slab in our DFT code, 3 runs (72 to 192 atoms): 122 to 372 s each on 16 vCPUs (AMD EPYC).", "r²SCAN+rVV10 single point of a slab in our DFT code, 3 runs (72 to 192 atoms): 111 to 394 s each on 16 vCPUs (AMD EPYC, Intel Xeon)."]}